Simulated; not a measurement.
{"series": "Adsorption of SiF4 on NHx-ended nitrides", "what_changes": "the nitride", "about": "These values are gathered from the members' own records, and the series may have further members that aren't given here. A pair of members is compared in the methods that have both. The methods disagree on it if two put it in opposite orders, each by more than any stated margin, and it's otherwise too close to tell if one is within that margin. Signs are counted likewise. A percentage is null where the mean size is within the margin. Agreement between methods doesn't show that they're right.", "quantities": [{"quantity": "adsorption energy, in eV", "methods_and_checks": ["Plane-wave PAW DFT, with one adsorbate in a periodic slab's cell. A learned potential proposed the poses, r²SCAN+rVV10 relaxed the best, and the other functionals took its lowest structure, which they relaxed again on metals and left as it was elsewhere, so another form may be lower in them. Each value is for the lowest structure found in which the adsorbate stays whole, counted from the clean slab and the free adsorbate, and is negative for binding. A member that reacted in every start, or in effect in its lowest structure, is missing. Reactions weren't searched for and no barrier was calculated, so a member with no remark on a lower product may be only metastable too. Members can also differ in their cell, as each one's coverage shows, and unlike surfaces in their slab's thickness and in how fully they're ended."], "members": [{"member": "AlN(0001), with NH₂ on three in four of the top Al atoms and NH₃ on the rest", "note": "1.0 per nm²; no bond to the surface; its class is unchecked against measurements", "r²SCAN+rVV10": -0.35, "rev-vdW-DF2": -0.24, "RPBE-D3": -0.3, "HSE06-D3": -0.3, "ωB97M-V": -0.36}, {"member": "β-Si₃N₄(0001) with 6.0 NH₂ and 6.0 NH per nm²", "note": "0.7 per nm²; Si bonded to the surface's N at 1.87 Å, hydrogen-bonded; its class is unchecked against measurements", "r²SCAN+rVV10": -0.8, "rev-vdW-DF2": -0.62, "RPBE-D3": -0.6, "HSE06-D3": -0.77, "ωB97M-V": -0.77}, {"member": "TiN(111), with a full layer of NH in the places of the next N", "note": "1.1 per nm²; no bond to the surface; its class is unchecked against measurements", "r²SCAN+rVV10": -0.26, "rev-vdW-DF2": -0.19, "vdW-DF2": -0.23}, {"member": "GaN(0001), with NH₂ on three in four of the top Ga atoms and NH₃ on the rest", "note": "1.0 per nm²; no bond to the surface; its class is unchecked against measurements", "r²SCAN+rVV10": -0.35, "rev-vdW-DF2": -0.23, "RPBE-D3": -0.25, "HSE06-D3": -0.3, "ωB97M-V": -0.33}, {"member": "θ-TaN(0001), with a full layer of NH in the places of the next N", "note": "1.1 per nm²; no bond to the surface; its class is unchecked against measurements", "r²SCAN+rVV10": -0.27, "rev-vdW-DF2": -0.19, "vdW-DF2": -0.23}], "agreement": {"margin": 0.05, "all methods": {"on_each_member's_sign": {"agree": 5, "disagree": 0}, "on_each_pair's_order": {"agree": 4, "disagree": 0, "too_close_to_tell": 6}}, "rev-vdW-DF2 against r²SCAN+rVV10": {"on_each_member's_sign": {"agree": 5, "disagree": 0}, "on_each_pair's_order": {"agree": 4, "disagree": 0, "too_close_to_tell": 6}, "mean_difference": 0.112, "mean_absolute_difference_as_percent_of_the_mean_size": 27.6, "mean_absolute_difference_in_changes_between_members_as_percent_of_their_mean_size": 22.4}, "RPBE-D3 against r²SCAN+rVV10": {"on_each_member's_sign": {"agree": 3, "disagree": 0}, "on_each_pair's_order": {"agree": 2, "disagree": 0, "too_close_to_tell": 1}, "mean_difference": 0.117, "mean_absolute_difference_as_percent_of_the_mean_size": 23.3, "mean_absolute_difference_in_changes_between_members_as_percent_of_their_mean_size": 33.3}, "HSE06-D3 against r²SCAN+rVV10": {"on_each_member's_sign": {"agree": 3, "disagree": 0}, "on_each_pair's_order": {"agree": 2, "disagree": 0, "too_close_to_tell": 1}, "mean_difference": 0.0433, "mean_absolute_difference_as_percent_of_the_mean_size": 8.7, "mean_absolute_difference_in_changes_between_members_as_percent_of_their_mean_size": 4.4}, "ωB97M-V against r²SCAN+rVV10": {"on_each_member's_sign": {"agree": 3, "disagree": 0}, "on_each_pair's_order": {"agree": 2, "disagree": 0, "too_close_to_tell": 1}, "mean_difference": 0.0133, "mean_absolute_difference_as_percent_of_the_mean_size": 4.0, "mean_absolute_difference_in_changes_between_members_as_percent_of_their_mean_size": 8.9}, "vdW-DF2 against r²SCAN+rVV10": {"on_each_member's_sign": {"agree": 2, "disagree": 0}, "on_each_pair's_order": {"agree": 0, "disagree": 0, "too_close_to_tell": 1}, "mean_difference": 0.035, "mean_absolute_difference_as_percent_of_the_mean_size": 13.2, "mean_absolute_difference_in_changes_between_members_as_percent_of_their_mean_size": null}}}]}